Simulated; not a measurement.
{"formula": "La4In3Ga", "space_group": "Pmm2", "property": "magnetic ground state among collinear orders", "method": {"name": "r²SCAN", "program": "dft", "known_error": "On metals with no moment on V to Ni or in an f shell in our tests, it told rightly whether a magnet has a net moment or is an antiferromagnet in 4 of 7, gave moments to 7 of 18 that have no magnetic order, and made weak magnets' moments several times too large. Its competing phases and elements may have used any of our builds. Put on one zero, their energies agreed within 0.13 meV per atom in nine of ten, but about one magnetic run in fifty ended in another state."}, "notes": ["The moments are spins alone, and a site's is that within a sphere whose radius is about 0.4 of its atom's shortest bond.", "A label such as La1 counts that element's sites, in the structure's order.", "The polarisation is averaged over about 0.1 eV."], "caution": "Some of these results are doubtful; see the notes after them.", "structure": {"cell": {"a": 4.513, "b": 4.795, "c": 11.837}, "sites": [["La", "1a", 0, 0, 0], ["La", "1b", 0, 0.5, 0.4981], ["La", "1c", 0.5, 0, 0.2632], ["La", "1d", 0.5, 0.5, 0.7836], ["In", "1a", 0, 0, 0.7136], ["In", "1b", 0, 0.5, 0.205], ["In", "1c", 0.5, 0, 0.5561], ["Ga", "1d", 0.5, 0.5, 0.0613]], "relaxed_in": "r²SCAN", "starting_structure": "a guess, made by putting other elements into another crystal's structure, and relaxing or resizing it with learned potentials"}, "values": {"magnetic_order": "ferromagnetic", "kind_of_order_is_decided_in_this_method": false, "net_moment_μB_per_formula_unit": 0.55, "magnetisation_T": 0.025, "site_moments_μB": {"La1": 0.08, "La4": 0.09}, "spin_polarisation_at_fermi_level_percent": 28, "list_of_orders": [{"order": "parallel spins", "energy_meV_per_magnetic_atom": 0}, {"order": "no moments", "energy_meV_per_magnetic_atom": 8.2}]}, "ground_state": {"method": "r²SCAN", "program": "dft", "energy_above_hull_meV_per_atom": 30}, "notes_on_the_results": {"notes": ["By their coarse meshes of k-points, the list's energies can be several meV off.", "Learned potentials relaxed some other structures of this formula and put them higher, and DFT didn't calculate them, so one may still be lower.", "The magnetic order is undecided, since a rougher run with opposed spins, which are slight within the atomic spheres, ended near or below parallel spins and wasn't followed up. The values are for the lowest of the other states. DFT often gives a metal weak moments that the real one lacks, so this one's may not be real.", "No state is clearly lower than this one, of those found from seven collinear starts. The list's distances and energies, per magnetic atom, are from rougher runs with fewer k-points, on the structure relaxed from parallel spins. With the full k-points, and relaxed only where that promised a gain, the best other state lies 9.8 meV per magnetic atom higher. Most of the moment lies outside the spheres of the atoms that count as magnetic, so these energies aren't couplings between those atoms' spins. One rougher run, whose opposed spins are slight within the atomic spheres, ended 0.1 meV per magnetic atom below parallel spins, and isn't counted among the other states. So parallel spins may lead by less or not at all. The atoms that count as magnetic here are half of the La."]}}